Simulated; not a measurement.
{"film": "amorphous In–Zn oxide (In:Zn = 5:1)", "defect": "an added O₂ molecule", "series": "O₂ molecules in amorphous In–Zn oxide (In:Zn = 5:1), from site to site", "method": "Plane-wave PAW DFT in our DFT code, at the one k-point (¼, ¼, ¼) and at the film's own fixed lattice. r²SCAN found the structures, with the middle of a smooth cutoff at 330 eV in the searches and then at 540 eV. HSE06, DD-PBE0 and HISS are single points at those structures, at 510 eV. DD-PBE0 has 1/ε∞ = 0.244 of exact exchange, by the film's calculated ε∞, and HISS is a double range-separated hybrid. An even number of electrons was relaxed without spin, and then tested for a lower magnetic state in r²SCAN, but not in the hybrids. \"HSE06, relaxed\" is no single point, but has each structure converged again in HSE06. At each charge DFT relaxed starting structures about the site. Where a first round of those gave a form of the wanted sort, with an even number of electrons, a learned potential proposed more. The lowest form of that sort was taken, which needn't be the lowest in the cell. Where hops were searched, it then settled, step by step, into any lower minimum that it reaches with its charge kept, either over less than 0.2 eV or, if that minimum is no hop away, by a way no higher than its lowest hop. The film wasn't annealed about it. The two added O stay bonded: as a molecule at 0, a superoxide at −1 and a peroxide at −2. Unlike other even forms, the molecule was relaxed with spin, as a triplet, and has to keep at least 1.4 of its spin of 2 on its own atoms. Two separate added O may lie lower, and so may the charge −4, as two oxide ions. The first starts lay within about 3.5 Å of the chosen O, and were followed wherever they relaxed to. No dispersion correction was added, which would lower a molecule's energy in the film. Its turning and rattling are treated as harmonic vibrations, which is crude in a wide void. A hop moves the defect by over 1.5 Å, or changes which anions are bonded to each other. It keeps its charge all the way, and in r²SCAN has a barrier back of at least 0.15 eV. Ways on which the charge leaves for a band weren't aimed at, and don't count. A hop may only cross the void that it's in, and leaving that can take several times as much, so the lowest doesn't show how mobile it is. It starts beside its cell's widest void, so the barriers to leaving that are probably higher than those between narrower places. Only the triplet's moves to other voids were aimed at, and at most sites only to those in which the molecule has at least 1.6 of its spin. That shuts out narrow voids, and any where it shares its spin with the film's O. A way counts if it keeps 1.4 at every minimum, though it may have less at a saddle. Splitting, or bonding to the film's O as a singlet, may be easier. A hop's barrier is r²SCAN's highest saddle over the start, with no zero-point energy or correction for images. Where it has several, those within 0.1 eV of that one were tested too, and some lower ones, as where its prefactor is large. Its rate adds the waiting time over any of them that lengthens the wait by a quarter or more in some method. An untested one may still be the slowest. A rate is along that one way, and counts no time in any minimum but the start. A hop's end may fall further. A single hop may be undone, so these aren't the activation energies of diffusion. Climbing-image nudged elastic bands (NEBs) ran towards the likeliest neighbouring minima. A saddle was sought at each hump, and any that converged was relaxed down both sides, until saddles, or NEBs with no hump, joined the two ends, or a few rounds had run. The lowest hops found are given, with each sort of end in turn. Rates are from harmonic transition-state theory with quantum modes and no thermal expansion, times Skodje and Truhlar's tunnelling factor for a parabolic barrier. A prefactor is one saddle's rate divided by exp(−barrier/kT), so it includes the zero-point energy, which the barrier leaves out. Every method's rate has r²SCAN's prefactor, in which any other mode within 15 cm⁻¹ of zero counts as 15. The modes are the whole cell's, at the lower cutoff. Structures and charges are r²SCAN's. A way that was still unjoined after a few rounds of NEBs was dropped, unless those put it under every joined hop, in which case more were run. In, Ga and Zn count as bonded to O, F or N within 2.65, 2.35 and 2.5 Å, and to Cl within 0.35 more. Two anions are bonded within 2.1 Å, or 2.3 with Cl. A metal's count of O leaves out an added O₂. Its bond to O is broken or made if it passes that length by 0.15 Å on both sides.", "film's_making": "The film is modelled by 7 cubic, periodic and stoichiometric cells of 174 atoms, with no surface and no hydrogen of their own. A learned potential cooled each from a melt, at 30 K/ps from 1,900 to 700 K, at no pressure. Most compositions were cooled more slowly, but those like this one then tend to crystallise. 1 more of this film's cells was dropped for beginning to crystallise. r²SCAN relaxed the cells to zero pressure, though a cube keeps a shear stress of about 1 GPa, and aged them: it put a vacancy (neutral, and +2) or a proton at each O, or a hydride beside each metal atom, relaxed, undid that and relaxed again, and kept any form that was over 0.04 eV lower with no O–O or metal–metal bond. A wider search can still find lower ones. A sputtered or ALD film isn't made so, and its structure may differ.", "known_errors": "At 14 sites of seven such defects in two compositions, r²SCAN's search was repeated with about twice the starts and paths. Two, of F and Cl in an O's place, found lower starts and hadn't ended. Of the others' 14 lowest barriers, eight stayed within 0.05 eV, and six fell, by 3 to 23%, so a lower hop is often missed. Converged again in cells four times as large, in r²SCAN at the lower cutoff, 13 barriers moved by 0.06 eV (root mean square; 4% of their mean), and one of them by about 20%. Another, which moves 26 atoms, didn't converge there. At the same structures, 94 r²SCAN barriers, none of them O₂'s, differed in VASP by 0.05 eV (root mean square; 4% of their mean), and the oxide ion's by 9%. Against the RPA at the same structures, 131 barriers of F, Cl, N₂ and the oxide ion differed by 8% in r²SCAN, 4% in HSE06, 5% in DD-PBE0 and 14% in HISS (root mean squares, over their mean of 1.3 eV). These defects' prefactors weren't tested, and nor was the harmonic approximation.", "lab_check": "We know of no measured barrier or rate that is surely this defect's, so these values are unchecked.", "cell": {"atoms": "In60 Zn12 O102", "side_Å": 13.24, "film's_density_g/cm³": 6.63}, "site": "cell 3, site 105, an O that was chosen beside its cell's widest void, though its defect then led to a lower form of the cell", "charges": [{"charge": "0", "start": {"it_is": "a triplet O₂ molecule", "bonds": ["O–O at 1.227 Å"], "its_anions": [{"atom": "O", "its_metals_(and_how_many_O_each_has)": "In at 2.37 Å (5 O), In at 2.44 Å (4 O)", "Bader_charge_e": -0.25, "spin": 0.68}, {"atom": "O", "its_metals_(and_how_many_O_each_has)": "none", "Bader_charge_e": 0.03, "spin": 0.98}]}, "other_charges'_lowest_forms,_with_electrons_at_the_conduction_edge": {"−1": {"away_Å": 0.2, "over_this_start,_with_that_move_but_no_barrier_eV": {"r²SCAN": -0.05, "HSE06": -0.34, "DD-PBE0": -0.63, "HISS": -0.9, "HSE06, relaxed": -0.35}}, "−2": {"away_Å": 4.3, "over_this_start,_with_that_move_but_no_barrier_eV": {"r²SCAN": 0.16, "HSE06": -0.06, "DD-PBE0": -0.63, "HISS": -0.97, "HSE06, relaxed": -0.08}}}, "search": "12 relaxations at neighbouring places, 15 NEBs and 10 saddles, some of which may be the same", "hops": [{"hop": "O₂ moves to another place", "its_move_Å": 1.8, "saddles_on_the_way": 3, "film's_change": {"furthest_move": "O by 2.49 Å", "move_over_0.5_Å": "11 O, 3 In and 1 Zn", "bonds_broken": "7 In–O", "bonds_made": "9 In–O"}, "saddle": {"its_unstable_mode_moves_most": "O", "bonds": ["O–O at 1.266 Å"], "its_anions": [{"atom": "O", "its_metals_(and_how_many_O_each_has)": "In at 2.61 Å (4 O)", "Bader_charge_e": -0.19, "spin": 0.74}, {"atom": "O", "its_metals_(and_how_many_O_each_has)": "In at 2.32 Å (5 O)", "Bader_charge_e": -0.26, "spin": 0.69}], "moving_O's_metals": "Zn at 1.81 Å (3 O), In at 2.04 Å (5 O)", "atoms_within_3.5_Å_of_the_moving_O_xyz": "O 0.00 0.00 0.00; Zn 1.25 0.79 -1.04; In -1.38 0.87 1.23; O -1.71 0.22 -1.42; O -1.12 -2.60 -0.10; O 1.80 -2.15 0.92; O -1.42 0.87 -2.47; O -0.07 2.22 2.10; In -1.38 -2.01 -1.99; O 3.11 1.04 -0.54; O -2.11 2.68 0.28; O 1.39 1.39 -2.83", "imaginary_wavenumber_cm⁻¹": 40}, "end": {"it_is": "a triplet O₂ molecule", "bonds": ["O–O at 1.232 Å"], "its_anions": [{"atom": "O", "its_metals_(and_how_many_O_each_has)": "Zn at 2.25 Å (3 O), In at 2.49 Å (5 O)", "Bader_charge_e": -0.12, "spin": 0.82}, {"atom": "O", "its_metals_(and_how_many_O_each_has)": "In at 2.63 Å (5 O)", "Bader_charge_e": -0.14, "spin": 0.81}]}, "end_over_the_start_eV": {"r²SCAN": 1.15, "HSE06": 1.24, "DD-PBE0": 1.23, "HISS": 1.14, "HSE06, relaxed": 1.21}, "barrier_eV": {"r²SCAN": 1.67, "HSE06": 1.84, "DD-PBE0": 1.84, "HISS": 1.89, "HSE06, relaxed": 1.85}, "barrier's_range_across_methods": {"eV": 0.21, "percent_of_their_mean": 12}, "zero-point_change_eV": -0.01, "rates": {"100 °C": {"prefactor_THz": 7.7, "log10_of_the_rate_per_second": {"r²SCAN": -9.7, "HSE06": -12.0, "DD-PBE0": -11.9, "HISS": -12.6, "HSE06, relaxed": -12.1}, "range_in_decades": 2.9}, "250 °C": {"prefactor_THz": 7.7, "log10_of_the_rate_per_second": {"r²SCAN": -3.2, "HSE06": -4.8, "DD-PBE0": -4.8, "HISS": -5.3, "HSE06, relaxed": -4.9}, "range_in_decades": 2.1}, "400 °C": {"prefactor_THz": 7.7, "log10_of_the_rate_per_second": {"r²SCAN": 0.4, "HSE06": -0.9, "DD-PBE0": -0.9, "HISS": -1.2, "HSE06, relaxed": -1.0}, "range_in_decades": 1.6}}, "notes": ["Much of the cell rearranges on the way, so its barrier and prefactor may depend strongly on the cell's size."]}], "notes": ["In r²SCAN, HSE06, DD-PBE0, HISS and relaxed HSE06, another charge's lowest form lies under the top of every hop that was found, so it may sooner change its charge in a film that has free electrons. Doing so in place may take more."]}], "note_on_the_runs": "A run of rough relaxations has up to four, with the time of all and the steps of the longest.", "run_times": ["rough r²SCAN relaxations of a search, in our DFT code, 3 runs (176 atoms): 898 to 1,495 s each on 8 vCPUs (AMD EPYC, AMD EPYC 9755).", "rough r²SCAN bands, with their saddles and descents, in our DFT code, 15 runs (176 atoms): 490 to 13,829 s each on 8 vCPUs (AMD EPYC, AMD EPYC 9755, Intel Xeon, Intel Xeon 6975P-C).", "r²SCAN saddle search and single point, in our DFT code (176 atoms): 1,752 s on 16 vCPUs (Intel Xeon).", "single points in HSE06, DD-PBE0, HISS, with the search for lower states, in our DFT code, 2 runs (176 atoms): 272 to 343 s each on one H100.", "HSE06 saddle search and single point, in our DFT code (176 atoms): 147 s on one H100.", "r²SCAN relaxation and single point, in our DFT code (176 atoms): 2,405 s on 16 vCPUs (Intel Xeon).", "HSE06 relaxation and single point, in our DFT code (176 atoms): 109 s on one H100.", "the whole cell's rough r²SCAN force constants, by finite differences, in our DFT code, 2 runs (176 atoms): 360 to 372 s each on one H100."]}